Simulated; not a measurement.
{"material": "P6₃/mmc InSe(0001) on Pnnm RuAs₂(010)", "family": "junctions of semiconductors and insulators", "design": {"substrate": "RuAs2", "film": "InSe", "fit": 1}, "method": "One abrupt interface between two stoichiometric slabs in vacuum, at 0 K, with the film strained to the substrate. Indices are on the axes of each space group's standard setting. Each crystal was relaxed beforehand in r²SCAN+rVV10 in VASP. The learned potential PET-MAD ranked its faces and endings, and with D3 chose the arrangement, and but for magnetic metals and some other magnets set the film's thinning and inner displacements and each slab's far face, which DFT holds as they are. r²SCAN+rVV10 in our DFT code (PAW, 480 eV, dipole correction) relaxed up to 6 Å on each side of the interface, and the same atoms of each slab alone, for up to three pairs of endings. The values are those of the pair with the highest work of separation less the cost of its two cuts, which is the potential's less what the bare slabs gain in DFT. Band edges are those of the unstrained bulk crystals in HSE06, plus any spin–orbit shift from r²SCAN in VASP, lined up by the atoms' potentials in each slab's middle, and followed to the interface along any field there.", "check_against_measurements": {"summary": "The valence offsets were compared with published measurements on 103 pairs, whatever face was measured, and the conduction offsets on 40, many of them derived from measured gaps. They were 0.91 and 0.93 eV off (root mean square). Half of the valence offsets were within 0.38 eV, but 19 missed by over 1 eV, and the worst by 3.9 eV. Sorted afterwards, those with a face that is said to be made neutral by a partly filled plane, or with a warning of a field, did no better than predicting no change, and those with a gap of over 6 eV were about 1.2 eV off. The work and the dipole are unchecked. About a fifth of the library was added after this comparison: most of its magnets, ordered alloys and semimetals, every crystal of over 24 atoms, and those with Pr, Nd or a noble gas.", "properties": {"valence offset": {"bar": "missed, with a mean error in a change of 0.92 eV, against a bar of 0.35 and 1.76 for predicting no change", "least_change_taken_as_resolved": "0.95 eV"}, "conduction offset": {"bar": "missed, with a mean error in a change of 0.70 eV, against a bar of 0.35 and 1.42 for predicting no change", "least_change_taken_as_resolved": "0.95 eV"}}}, "warnings": ["Nothing tests how far the two crystals would react in time, or whether this interface could be grown. Other faces, endings or oxygen contents can give very different values."], "caution": "Some of these results are doubtful; see the notes after them.", "substrate": {"formula": "RuAs2", "space_group": "Pnnm", "lattice_lengths_A": [5.427, 6.193, 2.992], "face": "(010)", "cells_in_the_ending": 1, "outer_planes_before_relaxing": "As, Ru at 0.8 Å, As at 1.7 Å", "on_the_relaxed_bare_face": "each element's outermost atom lies at a depth of 0.0 Å for As and 1.0 Å for Ru", "hse06_gap_eV": 1.0, "r2scan_rvv10_gap_without_spin_orbit_coupling_eV": 0.62, "spin_orbit_coupling_included": true, "bare_ionisation_energy_eV": 5.88, "bare_electron_affinity_eV": 4.88}, "film": {"formula": "InSe", "space_group": "P6_3/mmc", "lattice_lengths_A": [4.026, 4.026, 16.911], "face": "(0001)", "cells_in_the_ending": 1, "outer_planes_before_relaxing": "Se, In at 1.3 Å", "on_the_relaxed_bare_face": "each element's outermost atom lies at a depth of 0.0 Å for Se and 1.3 Å for In", "note": "The lattice lengths are the unstrained crystal's, and the bare levels the strained film's.", "hse06_gap_eV": 1.12, "r2scan_rvv10_gap_without_spin_orbit_coupling_eV": 0.81, "spin_orbit_coupling_included": true, "bare_ionisation_energy_eV": 5.68, "bare_electron_affinity_eV": 4.56}, "fit": "7 cells of InSe(0001) on 6 of RuAs₂(010), with [41-50] along [103], in 97.4 Å² and 228 atoms; the film is strained by +1.9% and −2.7% in the plane and +0.3% along its normal", "values": {"valence_offset_eV": 0.15, "conduction_offset_eV": 0.27, "work_of_separation_J_per_m2": 0.27, "shortest_distance_across_A": 3.27, "interface_dipole_eV": -0.05, "alignment": "between types I and II, as the two valence edges are nearly level"}, "standard_errors": {}, "definitions": {"valence_offset_eV": "The film's valence edge less the substrate's.", "conduction_offset_eV": "The film's conduction edge less the substrate's.", "work_of_separation_J_per_m2": "The energy to part the interface into two relaxed slabs, with the film still strained.", "shortest_distance_across_A": "The shortest distance between an atom of the substrate and one of the film.", "interface_dipole_eV": "How far joining raises the film's levels against the substrate's, from where a common vacuum level puts them."}, "search": ["the learned potential PET-MAD, with D3's dispersion, relaxed 32 placings, and has a work of separation of 0.32 J/m² for this one", "RuAs₂ ends, before relaxing and in one cell of its face, in As, Ru at 0.8 Å, As at 1.7 Å", "InSe ends, before relaxing and in one cell of its face, in Se, In at 1.3 Å"], "other_endings": [], "bonding": "shortest distance across 3.27 Å (Se–As, the film's atom first); contacts within 1.17 times their covalent radii and 0.7 Å of both atoms' shortest: none", "structure": {"cell_A": [[8.975, 5.427, 0.0], [-8.975, 5.427, 0.0], [0.0, 0.0, 64.0]], "symbols": "As Ru As As Ru As As Ru As As Ru As As Ru As As Ru As As Ru As As Ru As As Ru As As Ru As As Ru As As Ru As As Ru As As Ru As As Ru As As Ru As As Ru As As Ru As As Ru As As Ru As As Ru As As Ru As As Ru As As Ru As As Ru As As Ru As As Ru As As Ru As As Ru As As Ru As As Ru As As Ru As As Ru As As Ru As As Ru As As Ru As As Ru As As Ru As As Ru As As Ru As As Ru As As Ru As As Ru As As Ru As As Ru As As Ru As As Ru As As Ru As Se In In Se Se In In Se Se In In Se Se In In Se Se In In Se Se In In Se Se In In Se Se In In Se Se In In Se Se In In Se Se In In Se Se In In Se Se In In Se Se In In Se Se In In Se Se In In Se Se In In Se Se In In Se Se In In Se Se In In Se Se In In Se", "substrate_atoms": 144, "positions_from_the_learned_potential_A": [[2.99, 4.52, 7.73], [4.49, 2.79, 8.67], [-5.98, 6.39, 9.39], [4.49, 3.65, 10.86], [-5.98, 5.44, 11.67], [-4.48, 7.2, 12.5], [2.99, 4.5, 13.93], [4.49, 2.71, 14.76], [-5.98, 6.35, 15.58], [4.49, 3.64, 17.02], [-5.98, 5.43, 17.85], [-4.49, 7.22, 18.68], [2.99, 4.5, 20.12], [4.49, 2.71, 20.95], [-5.98, 6.35, 21.77], [4.49, 3.64, 23.22], [-5.98, 5.43, 24.04], [-4.49, 7.22, 24.87], [2.99, 4.49, 26.3], [4.48, 2.72, 27.13], [-5.99, 6.36, 27.94], [4.47, 3.66, 29.41], [-6.0, 5.51, 30.13], [-4.51, 7.23, 31.05], [5.99, 4.52, 7.73], [-1.5, 8.22, 8.67], [-2.98, 6.39, 9.39], [-1.49, 9.08, 10.86], [-2.99, 5.44, 11.67], [-1.49, 7.2, 12.5], [5.98, 4.5, 13.93], [-1.5, 8.14, 14.76], [-2.99, 6.35, 15.58], [-1.5, 9.07, 17.02], [-2.99, 5.43, 17.85], [-1.5, 7.22, 18.68], [5.98, 4.5, 20.12], [-1.5, 8.14, 20.95], [-2.99, 6.35, 21.77], [-1.5, 9.07, 23.22], [-2.99, 5.43, 24.04], [-1.5, 7.22, 24.87], [5.98, 4.49, 26.3], [-1.5, 8.15, 27.13], [-2.99, 6.36, 27.96], [-1.51, 9.09, 29.41], [-3.0, 5.5, 30.15], [-1.49, 7.23, 31.04], [0.0, 4.52, 7.73], [1.5, 2.79, 8.67], [0.01, 0.96, 9.39], [1.5, 3.65, 10.86], [0.01, 0.01, 11.67], [1.5, 1.77, 12.5], [-0.0, 4.5, 13.93], [1.5, 2.71, 14.76], [0.0, 0.93, 15.58], [1.5, 3.64, 17.02], [0.0, 0.0, 17.85], [1.5, 1.79, 18.68], [-0.0, 4.5, 20.12], [1.5, 2.71, 20.95], [0.0, 0.93, 21.77], [1.5, 3.64, 23.22], [0.0, 0.0, 24.04], [1.5, 1.79, 24.87], [-0.0, 4.49, 26.3], [1.49, 2.73, 27.13], [-0.0, 0.93, 27.94], [1.5, 3.68, 29.39], [-0.01, 0.06, 30.13], [1.47, 1.79, 31.01], [0.0, 9.95, 7.73], [1.5, 8.22, 8.67], [0.01, 6.39, 9.39], [1.5, 9.08, 10.86], [0.01, 5.44, 11.67], [1.5, 7.2, 12.5], [0.0, 9.93, 13.93], [1.5, 8.14, 14.76], [-0.0, 6.35, 15.58], [1.5, 9.07, 17.02], [0.0, 5.43, 17.85], [1.5, 7.22, 18.68], [0.0, 9.93, 20.12], [1.5, 8.14, 20.95], [-0.0, 6.35, 21.77], [1.5, 9.07, 23.22], [0.0, 5.43, 24.04], [1.5, 7.22, 24.87], [-0.0, 9.91, 26.3], [1.49, 8.15, 27.13], [0.0, 6.36, 27.96], [1.49, 9.09, 29.41], [0.01, 5.5, 30.15], [1.51, 7.24, 31.07], [-5.98, 4.52, 7.73], [-4.49, 2.79, 8.67], [3.0, 6.39, 9.39], [-4.48, 3.65, 10.86], [3.0, 5.44, 11.67], [4.49, 7.2, 12.5], [-5.98, 4.5, 13.93], [-4.49, 2.71, 14.76], [2.99, 6.35, 15.58], [-4.49, 3.64, 17.02], [2.99, 5.43, 17.85], [4.49, 7.22, 18.68], [-5.98, 4.5, 20.12], [-4.49, 2.71, 20.95], [2.99, 6.35, 21.77], [-4.49, 3.64, 23.22], [2.99, 5.43, 24.04], [4.49, 7.22, 24.87], [-5.99, 4.49, 26.3], [-4.49, 2.73, 27.13], [2.99, 6.36, 27.94], [-4.5, 3.69, 29.39], [2.99, 5.5, 30.13], [4.47, 7.25, 31.03], [-2.99, 4.52, 7.73], [-1.5, 2.79, 8.67], [5.99, 6.39, 9.39], [-1.49, 3.65, 10.86], [5.99, 5.44, 11.67], [-1.49, 1.77, 12.5], [-2.99, 4.5, 13.93], [-1.5, 2.71, 14.76], [5.98, 6.35, 15.58], [-1.5, 3.64, 17.02], [5.98, 5.43, 17.85], [-1.5, 1.79, 18.68], [-2.99, 4.5, 20.12], [-1.5, 2.71, 20.95], [5.98, 6.35, 21.77], [-1.5, 3.64, 23.22], [5.98, 5.43, 24.04], [-1.5, 1.79, 24.87], [-3.0, 4.49, 26.3], [-1.5, 2.73, 27.13], [5.98, 6.36, 27.94], [-1.5, 3.72, 29.38], [5.97, 5.49, 30.13], [-1.52, 1.79, 30.94], [-2.47, 8.71, 56.27], [-4.15, 7.13, 54.99], [-4.16, 7.12, 52.2], [-2.47, 8.7, 50.93], [-4.15, 7.11, 47.79], [-2.47, 8.69, 46.51], [-2.46, 8.7, 43.72], [-4.15, 7.11, 42.44], [-2.47, 8.71, 39.31], [-4.15, 7.12, 38.02], [-4.12, 7.12, 35.21], [-2.46, 8.75, 33.93], [2.66, 2.51, 56.27], [0.97, 0.93, 54.99], [0.97, 0.92, 52.2], [2.66, 2.5, 50.93], [0.98, 0.9, 47.79], [2.66, 2.49, 46.51], [2.67, 2.49, 43.72], [0.98, 0.91, 42.44], [2.66, 2.51, 39.31], [0.97, 0.92, 38.05], [1.0, 0.9, 35.26], [2.67, 2.52, 34.01], [3.94, 6.39, 56.27], [2.26, 4.81, 54.99], [2.25, 4.79, 52.2], [3.94, 6.38, 50.93], [2.26, 4.78, 47.79], [3.95, 6.36, 46.51], [3.95, 6.37, 43.72], [2.26, 4.79, 42.44], [3.94, 6.38, 39.31], [2.24, 4.8, 38.06], [2.22, 4.79, 35.3], [3.92, 6.35, 34.04], [-1.18, 1.74, 56.27], [6.1, 5.58, 54.99], [6.1, 5.57, 52.2], [-1.19, 1.72, 50.93], [6.1, 5.56, 47.79], [-1.18, 1.71, 46.51], [-1.18, 1.72, 43.72], [6.11, 5.56, 42.44], [-1.19, 1.73, 39.31], [6.1, 5.57, 38.07], [6.09, 5.55, 35.3], [-1.19, 1.72, 34.04], [0.1, 5.61, 56.27], [-1.59, 4.03, 54.99], [-1.6, 4.02, 52.2], [0.09, 5.6, 50.93], [-1.59, 4.01, 47.79], [0.1, 5.59, 46.51], [0.1, 5.6, 43.72], [-1.59, 4.01, 42.44], [0.09, 5.61, 39.31], [-1.6, 4.03, 38.04], [-1.61, 4.04, 35.25], [0.1, 5.57, 33.93], [1.38, 9.49, 56.27], [-0.31, 7.91, 54.99], [-0.31, 7.89, 52.2], [1.37, 9.48, 50.93], [-0.31, 7.88, 47.79], [1.38, 9.47, 46.51], [1.38, 9.47, 43.72], [-0.3, 7.89, 42.44], [1.37, 9.48, 39.31], [-0.31, 7.9, 38.01], [-0.29, 7.91, 35.17], [1.39, 9.52, 33.87], [-3.75, 4.84, 56.27], [3.54, 8.68, 54.99], [3.53, 8.67, 52.2], [-3.75, 4.82, 50.93], [3.54, 8.66, 47.79], [-3.75, 4.81, 46.51], [-3.74, 4.82, 43.72], [3.54, 8.66, 42.44], [-3.76, 4.83, 39.31], [3.53, 8.68, 38.02], [3.53, 8.71, 35.19], [-3.73, 4.84, 33.88]], "relaxed_positions_A": [[2.99, 4.52, 7.73], [4.49, 2.79, 8.67], [-5.98, 6.39, 9.39], [4.49, 3.65, 10.86], [-5.98, 5.44, 11.67], [-4.48, 7.2, 12.5], [2.99, 4.5, 13.93], [4.49, 2.71, 14.76], [-5.98, 6.35, 15.58], [4.49, 3.64, 17.02], [-5.98, 5.43, 17.85], [-4.49, 7.22, 18.68], [2.99, 4.5, 20.12], [4.49, 2.71, 20.95], [-5.98, 6.35, 21.77], [4.49, 3.64, 23.22], [-5.98, 5.43, 24.04], [-4.49, 7.22, 24.87], [2.99, 4.48, 26.31], [4.49, 2.71, 27.14], [-5.99, 6.36, 27.96], [4.48, 3.63, 29.43], [-5.99, 5.5, 30.12], [-4.49, 7.21, 31.11], [5.99, 4.52, 7.73], [-1.5, 8.22, 8.67], [-2.98, 6.39, 9.39], [-1.49, 9.08, 10.86], [-2.99, 5.44, 11.67], [-1.49, 7.2, 12.5], [5.98, 4.5, 13.93], [-1.5, 8.14, 14.76], [-2.99, 6.35, 15.58], [-1.5, 9.07, 17.02], [-2.99, 5.43, 17.85], [-1.5, 7.22, 18.68], [5.98, 4.5, 20.12], [-1.5, 8.14, 20.95], [-2.99, 6.35, 21.77], [-1.5, 9.07, 23.22], [-2.99, 5.43, 24.04], [-1.5, 7.22, 24.87], [5.98, 4.48, 26.31], [-1.5, 8.13, 27.14], [-2.99, 6.36, 27.96], [-1.5, 9.05, 29.43], [-2.99, 5.5, 30.12], [-1.48, 7.2, 31.1], [0.0, 4.52, 7.73], [1.5, 2.79, 8.67], [0.01, 0.96, 9.39], [1.5, 3.65, 10.86], [0.01, 0.01, 11.67], [1.5, 1.77, 12.5], [0.0, 4.5, 13.93], [1.5, 2.71, 14.76], [0.0, 0.93, 15.58], [1.5, 3.64, 17.02], [0.0, 0.0, 17.85], [1.5, 1.79, 18.68], [0.0, 4.5, 20.12], [1.5, 2.71, 20.95], [0.0, 0.93, 21.77], [1.5, 3.64, 23.22], [0.0, 0.0, 24.04], [1.5, 1.79, 24.87], [0.0, 4.48, 26.31], [1.5, 2.71, 27.14], [-0.0, 0.93, 27.95], [1.5, 3.64, 29.42], [-0.01, 0.06, 30.09], [1.46, 1.77, 31.08], [0.0, 9.95, 7.73], [1.5, 8.22, 8.67], [0.01, 6.39, 9.39], [1.5, 9.08, 10.86], [0.01, 5.44, 11.67], [1.5, 7.2, 12.5], [0.0, 9.93, 13.93], [1.5, 8.14, 14.76], [0.0, 6.35, 15.58], [1.5, 9.07, 17.02], [0.0, 5.43, 17.85], [1.5, 7.22, 18.68], [0.0, 9.93, 20.12], [1.5, 8.14, 20.95], [0.0, 6.35, 21.77], [1.5, 9.07, 23.22], [0.0, 5.43, 24.04], [1.5, 7.22, 24.87], [-0.0, 9.91, 26.31], [1.5, 8.14, 27.14], [0.0, 6.35, 27.96], [1.49, 9.06, 29.44], [0.01, 5.49, 30.11], [1.51, 7.21, 31.11], [-5.98, 4.52, 7.73], [-4.49, 2.79, 8.67], [3.0, 6.39, 9.39], [-4.48, 3.65, 10.86], [3.0, 5.44, 11.67], [4.49, 7.2, 12.5], [-5.98, 4.5, 13.93], [-4.49, 2.71, 14.76], [2.99, 6.35, 15.58], [-4.49, 3.64, 17.02], [2.99, 5.43, 17.85], [4.49, 7.22, 18.68], [-5.98, 4.5, 20.12], [-4.49, 2.71, 20.95], [2.99, 6.35, 21.77], [-4.49, 3.64, 23.22], [2.99, 5.43, 24.04], [4.49, 7.22, 24.87], [-5.99, 4.48, 26.31], [-4.49, 2.72, 27.13], [2.99, 6.36, 27.96], [-4.49, 3.66, 29.4], [3.0, 5.49, 30.11], [4.5, 7.24, 31.06], [-2.99, 4.52, 7.73], [-1.5, 2.79, 8.67], [5.99, 6.39, 9.39], [-1.49, 3.65, 10.86], [5.99, 5.44, 11.67], [-1.49, 1.77, 12.5], [-2.99, 4.5, 13.93], [-1.5, 2.71, 14.76], [5.98, 6.35, 15.58], [-1.5, 3.64, 17.02], [5.98, 5.43, 17.85], [-1.5, 1.79, 18.68], [-2.99, 4.5, 20.12], [-1.5, 2.71, 20.95], [5.98, 6.35, 21.77], [-1.5, 3.64, 23.22], [5.98, 5.43, 24.04], [-1.5, 1.79, 24.87], [-2.99, 4.49, 26.31], [-1.5, 2.72, 27.12], [5.98, 6.36, 27.94], [-1.5, 3.66, 29.4], [5.98, 5.48, 30.09], [-1.52, 1.79, 31.03], [-2.45, 8.7, 56.44], [-4.14, 7.12, 55.17], [-4.15, 7.11, 52.37], [-2.46, 8.69, 51.1], [-4.14, 7.1, 47.96], [-2.45, 8.68, 46.69], [-2.45, 8.69, 43.89], [-4.14, 7.1, 42.62], [-2.46, 8.7, 39.48], [-4.14, 7.11, 38.2], [-4.12, 7.12, 35.39], [-2.46, 8.75, 34.12], [2.68, 2.5, 56.44], [0.99, 0.92, 55.17], [0.98, 0.91, 52.37], [2.67, 2.49, 51.1], [0.99, 0.89, 47.96], [2.68, 2.48, 46.69], [2.68, 2.48, 43.89], [0.99, 0.9, 42.62], [2.67, 2.5, 39.48], [0.99, 0.91, 38.23], [1.02, 0.89, 35.46], [2.68, 2.51, 34.2], [3.96, 6.38, 56.44], [2.27, 4.8, 55.17], [2.26, 4.78, 52.37], [3.95, 6.37, 51.1], [2.27, 4.77, 47.96], [3.96, 6.35, 46.69], [3.96, 6.36, 43.89], [2.27, 4.78, 42.62], [3.95, 6.37, 39.48], [2.26, 4.79, 38.23], [2.23, 4.78, 35.48], [3.93, 6.33, 34.2], [-1.17, 1.73, 56.44], [6.12, 5.57, 55.17], [6.11, 5.56, 52.37], [-1.18, 1.71, 51.1], [6.12, 5.55, 47.96], [-1.17, 1.7, 46.69], [-1.17, 1.71, 43.89], [6.12, 5.55, 42.62], [-1.18, 1.72, 39.48], [6.11, 5.56, 38.24], [6.09, 5.54, 35.49], [-1.17, 1.7, 34.28], [0.11, 5.6, 56.44], [-1.58, 4.02, 55.17], [-1.58, 4.01, 52.37], [0.1, 5.59, 51.1], [-1.57, 4.0, 47.96], [0.11, 5.58, 46.69], [0.12, 5.58, 43.89], [-1.57, 4.0, 42.62], [0.1, 5.6, 39.48], [-1.59, 4.02, 38.21], [-1.6, 4.04, 35.43], [0.11, 5.57, 34.1], [1.39, 9.48, 56.44], [-0.29, 7.9, 55.17], [-0.3, 7.88, 52.37], [1.39, 9.47, 51.1], [-0.29, 7.87, 47.96], [1.39, 9.46, 46.69], [1.4, 9.46, 43.89], [-0.29, 7.88, 42.62], [1.39, 9.47, 39.48], [-0.3, 7.89, 38.18], [-0.28, 7.9, 35.35], [1.4, 9.52, 34.07], [-3.74, 4.83, 56.44], [3.55, 8.67, 55.17], [3.55, 8.66, 52.37], [-3.74, 4.81, 51.1], [3.55, 8.65, 47.96], [-3.73, 4.8, 46.69], [-3.73, 4.81, 43.89], [3.56, 8.65, 42.62], [-3.74, 4.82, 39.48], [3.55, 8.67, 38.19], [3.55, 8.68, 35.37], [-3.73, 4.83, 34.06]], "largest_force_eV_per_A": 0.049}, "notes_on_the_results": {"warnings": ["Alone, the slab of RuAs₂ has states deep in its gap, as a face that isn't fully reconstructed does. Its bare levels, the dipole and the work may therefore be far from a real surface's, and so may the line-up where the crystals hardly bond."]}, "run_times": ["structure search with the learned potential PET-MAD and D3 (228 atoms): 328 s on 16 vCPUs (AMD EPYC).", "r²SCAN+rVV10 potentials and edges of a bulk crystal in our DFT code, 2 runs (6 to 8 atoms): 8 to 9 s each on 16 vCPUs (AMD EPYC, Intel Xeon).", "HSE06 band edges of a bulk crystal in our DFT code, 2 runs (6 to 8 atoms): 8 to 14 s each on 16 vCPUs (AMD EPYC, Intel Xeon).", "r²SCAN+rVV10 relaxation of a slab in our DFT code, 3 runs (84 to 228 atoms): 47 to 3,085 s each on 16 vCPUs (Intel Xeon).", "r²SCAN+rVV10 single point of a slab in our DFT code, 3 runs (84 to 228 atoms): 26 to 553 s each on 16 vCPUs (Intel Xeon)."]}